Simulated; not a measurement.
{"formula": "La5Al2Se2", "space_group": "Cmce", "property": "Bader charges", "method": {"name": "r²SCAN+rVV10, with Bader's analysis of the density", "program": "our DFT code", "known_error": "In our tests on over 100 crystals, our DFT code's and VASP's mean charges of an element differed by 0.01 e in the median, and by about 0.3 e at most, in perchlorates, where our DFT code's match a calculation with all the electrons."}, "notes": ["Sites are numbered by element in the order of the structure's list, and are given only where an element's atoms differ by 0.05 e or more.", "A Bader charge is not an oxidation state: in a salt it's usually smaller, and in an alloy it also counts how the atoms share the space.", "Our own script averages the atoms' charges, and gives any maximum of the density on a bond between two like atoms of a non-metal or metalloid to those atoms.", "Electrons between the atoms, as in an electride, count as an atom's unless the density has a maximum there."], "caution": "The crystal's structure or ground state is in some doubt; see the notes after the results.", "structure": {"cell": {"a": 15.641, "b": 8.113, "c": 8.21}, "sites": [["La", "4a", 0, 0, 0], ["La", "16g", 0.1438, 0.1728, 0.3347], ["Al", "8f", 0, 0.1158, 0.6147], ["Se", "8d", 0.1964, 0, 0]], "relaxed_in": "r²SCAN+rVV10", "starting_structure": "a guess, made by putting other elements into a known structure and scaling its cell"}, "values": {"mean_charges_e": {"La": 1.17, "Al": -1.43, "Se": -1.5}, "charges_of_unlike_sites_e": {"La1": 1.04, "La2": 1.21}, "mean_basin_volumes_Å3": {"La": 26.3, "Al": 31.8, "Se": 32.6}}, "ground_state": {"method": "r²SCAN+rVV10", "program": "our DFT code", "energy_above_hull_meV_per_atom": 83, "magnetic_order": "ferromagnetic", "kind_of_order_is_decided_in_this_method": false}, "notes_on_the_results": {"notes": ["The remaining notes are on the crystal's structure and ground state.", "DFT often gives a metal weak moments that the real one lacks, so this one's may not be real."]}, "run_times": {"this_property": ["Our DFT code, r²SCAN+rVV10 single point with Bader charges (18 atoms, 200 k-points, spin-polarised): 88 s on 16 vCPUs (AMD EPYC)."]}}